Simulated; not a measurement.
{"formula": "Fr5Br4Cl", "space_group": "Immm", "property": "orbital make-up of the electronic states", "method": {"name": "r²SCAN+rVV10, with Löwdin's projections of the states", "program": "our DFT code", "known_error": "In our tests on 61 crystals, our DFT code and VASP agreed within 0.05 eV on a centre and 1 point on a share nine times in ten, but another choice of orbitals often changes a share by 10 to 60% of itself, and typically moves a centre by 0.1 eV, or by 0.3 for an early metal's d and 0.7 for a metal's p."}, "notes": ["Our DFT code projects the states on free atoms' orbitals, made orthogonal by Löwdin's method, and our own script averages over energy, so counts and shares are approximate.", "A shell's centre is the mean energy of the middle 80% of its filled states, over all its element's atoms, and its marks are the means around their 10% and 90% points. Its count includes its share of the bonds, so a formally empty shell has one too.", "Energies are from the valence-band top, and states are counted down to −17 eV. A shell may have gaps between its marks, so its centre is a mean and needn't be a level. Weight in a distant band can pull a mark far out, and the centre too.", "The shares of the highest filled and the lowest empty state are means over any states that are degenerate with them. Those within 0.3 eV can differ, since a flatter band nearby can outweigh that state.", "These states are calculated without spin–orbit coupling, which would split Br 4p.", "The remaining notes are on the crystal's structure and ground state.", "Nearly all the compounds of Fr from which the hull is built are copies of like elements' compounds, so a missing competing phase is likelier than usual.", "The gap of a halide in r²SCAN+rVV10 is typically 25 to 35% too narrow, by our tests.", "With spin–orbit coupling a gap in r²SCAN+rVV10 is usually too narrow, so it needn't be nearer the real one than the gap without."], "caution": "Some of these results are doubtful; see the notes after them.", "values": {"filled_shells": {"Br 4p": {"electrons_per_atom": 5.8, "centre_eV": -0.33, "lower_mark_eV": -0.8, "upper_mark_eV": -0.1}, "Cl 3p": {"electrons_per_atom": 5.8, "centre_eV": -0.65, "lower_mark_eV": -1.0, "upper_mark_eV": -0.4}}, "shares_within_0.3_eV_of_the_valence_band_top_percent": {"Br 4p": 91, "Cl 3p": 3, "the rest": 6}, "shares_within_0.3_eV_of_the_conduction_band_bottom_percent": {"Br 4p": 1, "the rest": 98}, "shares_of_the_highest_filled_state_percent": {"Br 4p": 92, "the rest": 8}, "shares_of_the_lowest_empty_state_percent": {"the rest": 100}}, "structure": {"cell": {"a": 5.161, "b": 7.314, "c": 25.858}, "sites": [["Fr", "2a", 0, 0, 0], ["Fr", "4i", 0, 0, 0.2018], ["Fr", "4i", 0, 0, 0.4056], ["Br", "4j", 0.5, 0, 0.1004], ["Br", "4j", 0.5, 0, 0.3035], ["Cl", "2d", 0.5, 0, 0.5]], "relaxed_in": "r²SCAN+rVV10", "starting_structure": "a guess, made by putting other elements into another crystal's structure, with its cell estimated from like compounds, by learned potentials and a fit to DFT's volumes"}, "ground_state": {"method": "r²SCAN+rVV10", "program": "our DFT code", "energy_above_hull_meV_per_atom": 56, "magnetic_order": "none"}, "notes_on_the_results": {"notes": ["The rest of the states lies in shells that aren't named, such as most elements' outer s, or in no orbital, as between the atoms. At the conduction-band bottom it is so large that the named shells are a poor description. Most metals' empty p shells aren't projected on, so their neighbours' counts and shares take in part of that weight."]}, "run_times": {"this_property": ["Our DFT code, r²SCAN+rVV10 single point with density of states (10 atoms, 5×5×5 k-mesh, 11×11×11 k-mesh for the density of states): 71 s on 16 vCPUs (Intel Xeon)."]}}